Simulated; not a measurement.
{"material": "P-3m1 SiTe₂(01-11) on I4/mmm BaO₂(001)", "family": "metals on semiconductors and insulators", "design": {"substrate": "BaO2", "film": "SiTe2", "fit": 1}, "method": "One abrupt interface between two stoichiometric slabs in vacuum, at 0 K, with the film strained to the substrate. Indices are on the axes of each space group's standard setting. Each crystal was relaxed beforehand in r²SCAN+rVV10 in VASP. The learned potential PET-MAD ranked its faces and endings, and with D3 chose the arrangement, and but for magnetic metals and some other magnets set the film's thinning and inner displacements and each slab's far face, which DFT holds as they are. r²SCAN+rVV10 in our DFT code (PAW, 480 eV, dipole correction) relaxed up to 6 Å on each side of the interface, and the same atoms of each slab alone, for up to three pairs of endings. The values are those of the pair with the highest work of separation less the cost of its two cuts, which is the potential's less what the bare slabs gain in DFT. Band edges are those of the unstrained bulk crystals in HSE06, plus any spin–orbit shift from r²SCAN in VASP, lined up by the atoms' potentials in each slab's middle, and followed to the interface along any field there.", "check_against_measurements": {"summary": "The barriers were compared with published measurements on 249 pairs, whatever face was measured and with a pair's two barriers related by its measured gap, and were 0.45 eV off for electrons and 0.53 for holes (root mean square), with the largest misses on wide gaps. Their differences between two substrates under one metal beat predicting none, though for electrons only narrowly without the gaps of over 5 eV, but those between two metals on one substrate didn't: they were 0.44 eV off against 0.38, though 70% of those measured at 0.2 eV or more had the right sign. The works were compared with those of 62 pairs, mostly from liquid drops on ceramics or glass and then raised by 28% (the median by which the solid metals' calculated surface energies exceed their liquids' measured surface tensions), and were 0.76 J/m² too high on average, most of all on nitrides, SiC and diamond, and their differences were worse than predicting none (1.04 against 0.54 J/m²). The dipole is unchecked. Where two metals' barriers were calculated to differ by 0.65 eV or more, the measured difference was typically a third of that, so a ranking of metals is the calculation's, and may not hold in real contacts. The 25 electron barriers that were calculated at 0.6 eV or less, with 1.5 eV or more for holes, were 0.5 eV too low on average. About a fifth of the library was added after this comparison: most of its magnets, ordered alloys and semimetals, every crystal of over 24 atoms, and those with Pr, Nd or a noble gas. Eleven electron barriers with those metals, seven of them Cr's, were then 0.77 eV off, or 0.43 without Cr on BN, which was 2.2 eV too low. Three more were stopped unfinished.", "properties": {"electron barrier": {"bar": "missed, with an error in a change of substrate of 0.63 eV, against a bar of 0.40 and 1.31 for predicting no change", "least_change_taken_as_resolved": "0.65 eV"}, "hole barrier": {"bar": "missed, with an error in a change of substrate of 0.80 eV, against a bar of 0.40 and 1.71 for predicting no change", "least_change_taken_as_resolved": "0.8 eV"}}, "failed": {"a barrier's change between two metals on one substrate": "an error of 0.44 eV, against a bar of 0.40 and 0.38 for predicting no change", "work of separation": "an error in a change of 1.04 J/m², against a bar of 0.45 and 0.54 for predicting no change"}}, "known_limit": "Against measurements of liquid metals on crystals with a gap, this method's works of separation did worse than predicting no change. They are those of ideal, clean faces, and can be many times the measured ones, above all on diamond, SiC and nitrides. Our DFT code often warns that a k-mesh, which is shifted off Γ, lacks the crystal's symmetry. For 107 bulk crystals with that warning, the HSE06 gaps were within 0.1 eV of VASP's. Its effect on the slabs is untested.", "warnings": ["Nothing tests how far the two crystals would react in time, or whether this interface could be grown. Other faces, endings or oxygen contents can give very different values."], "substrate": {"formula": "BaO2", "space_group": "I4/mmm", "lattice_lengths_A": [3.79, 3.79, 6.813], "face": "(001)", "cells_in_the_ending": 1, "outer_planes_before_relaxing": "O, Ba at 0.7 Å, O at 1.5 Å", "on_the_relaxed_bare_face": "each element's outermost atom lies at a depth of 0.0 Å for O and 0.8 Å for Ba", "hse06_gap_eV": 3.86, "r2scan_rvv10_gap_without_spin_orbit_coupling_eV": 2.68, "spin_orbit_coupling_included": true, "bare_ionisation_energy_eV": 5.54, "bare_electron_affinity_eV": 1.68}, "film": {"formula": "SiTe2", "space_group": "P-3m1", "lattice_lengths_A": [3.786, 3.786, 6.783], "face": "(01-11)", "cells_in_the_ending": 1, "outer_planes_before_relaxing": "SiTe, Te at 0.6 Å, SiTe at 3.1 Å", "on_the_relaxed_bare_face": "each element's outermost atom lies at a depth of 0.0 Å for Te and 1.1 Å for Si", "note": "The lattice lengths are the unstrained crystal's, and the bare levels the strained film's.", "bare_work_function_eV": 4.72}, "fit": "2 cells of SiTe₂(01-11) on 4 of BaO₂(001), with [2-1-10] along [100], in 57.5 Å² and 96 atoms; the film is strained by +0.6% and +0.1% in the plane and −0.2% along its normal", "values": {"electron_barrier_eV": 2.87, "hole_barrier_eV": 0.99, "work_of_separation_J_per_m2": 0.33, "shortest_distance_across_A": 3.48, "interface_dipole_eV": 0.17}, "standard_errors": {}, "definitions": {"electron_barrier_eV": "The substrate's conduction edge less the Fermi level.", "hole_barrier_eV": "The Fermi level less the substrate's valence edge.", "work_of_separation_J_per_m2": "The energy to part the interface into two relaxed slabs, with the film still strained.", "shortest_distance_across_A": "The shortest distance between an atom of the substrate and one of the film.", "interface_dipole_eV": "How far joining raises the film's levels against the substrate's, from where a common vacuum level puts them."}, "search": ["the learned potential PET-MAD, with D3's dispersion, relaxed 32 placings, and has a work of separation of 0.37 J/m² for this one", "BaO₂ ends, before relaxing and in one cell of its face, in O, Ba at 0.7 Å, O at 1.5 Å", "SiTe₂ ends, before relaxing and in one cell of its face, in SiTe, Te at 0.6 Å, SiTe at 3.1 Å"], "other_endings": [], "bonding": "shortest distance across 3.48 Å (Te–O, the film's atom first); contacts within 1.17 times their covalent radii and 0.7 Å of both atoms' shortest: Te–Ba 3.5 per nm² at 3.55–3.57 Å", "structure": {"cell_A": [[3.79, 0.0, 0.0], [0.0, 15.161, 0.0], [0.0, 0.0, 44.8]], "symbols": "O Ba O O Ba O O Ba O O Ba O O Ba O O Ba O O Ba O O Ba O O Ba O O Ba O O Ba O O Ba O O Ba O O Ba O O Ba O O Ba O O Ba O O Ba O O Ba O O Ba O O Ba O O Ba O O Ba O O Ba O Te Si Te Te Si Te Te Si Te Te Si Te Te Si Te Te Si Te Te Si Te Te Si Te", "substrate_atoms": 72, "positions_from_the_learned_potential_A": [[3.79, 3.78, 6.74], [1.89, 1.88, 7.5], [3.78, 15.15, 8.24], [1.89, 1.9, 10.14], [3.79, 15.16, 10.88], [1.9, 1.9, 11.62], [3.79, 3.79, 13.54], [1.9, 1.9, 14.28], [0.0, 0.0, 15.03], [1.9, 1.9, 16.94], [0.0, 0.0, 17.69], [1.9, 1.9, 18.43], [3.79, 3.79, 20.35], [1.9, 1.9, 21.11], [0.0, 0.0, 21.82], [1.9, 1.93, 23.73], [0.01, 15.16, 24.45], [1.9, 1.89, 25.21], [3.79, 7.57, 6.74], [1.89, 5.67, 7.5], [3.78, 3.78, 8.24], [1.89, 5.69, 10.14], [3.79, 3.78, 10.88], [1.9, 5.69, 11.62], [3.79, 7.58, 13.54], [1.9, 5.69, 14.28], [0.0, 3.79, 15.03], [1.9, 5.69, 16.94], [0.0, 3.79, 17.69], [1.9, 5.69, 18.43], [3.79, 7.58, 20.35], [1.89, 5.67, 21.11], [3.79, 3.79, 21.83], [1.88, 5.67, 23.72], [3.78, 3.79, 24.57], [1.89, 5.7, 25.21], [3.79, 11.36, 6.74], [1.89, 9.46, 7.5], [3.78, 7.57, 8.24], [1.89, 9.48, 10.14], [3.79, 7.57, 10.88], [1.9, 9.48, 11.62], [3.79, 11.37, 13.54], [1.9, 9.48, 14.28], [0.0, 7.58, 15.03], [1.9, 9.48, 16.94], [0.0, 7.58, 17.69], [1.9, 9.48, 18.43], [3.79, 11.37, 20.35], [1.89, 9.48, 21.11], [3.79, 7.58, 21.82], [1.89, 9.5, 23.73], [3.78, 7.58, 24.46], [1.9, 9.47, 25.21], [3.79, 15.15, 6.74], [1.89, 13.25, 7.5], [3.78, 11.36, 8.24], [1.89, 13.27, 10.14], [3.79, 11.36, 10.88], [1.9, 13.27, 11.62], [3.79, 15.16, 13.54], [1.9, 13.27, 14.28], [0.0, 11.37, 15.03], [1.9, 13.27, 16.94], [0.0, 11.37, 17.69], [1.9, 13.27, 18.43], [3.79, 15.16, 20.35], [1.9, 13.25, 21.11], [0.0, 11.37, 21.83], [1.91, 13.26, 23.71], [0.01, 11.37, 24.57], [1.91, 13.28, 25.2], [2.05, 7.19, 38.06], [0.16, 8.45, 36.96], [3.3, 10.87, 37.09], [0.77, 8.39, 34.5], [2.88, 10.5, 34.36], [0.94, 12.38, 34.12], [2.78, 10.07, 31.63], [0.94, 11.95, 31.46], [1.1, 6.43, 31.32], [1.38, 11.67, 28.5], [2.07, 14.05, 28.84], [3.62, 7.95, 28.03], [0.16, 14.77, 38.06], [2.05, 0.87, 36.96], [1.4, 3.29, 37.09], [2.66, 0.81, 34.5], [0.99, 2.92, 34.36], [2.83, 4.79, 34.12], [0.81, 2.46, 31.63], [2.71, 4.31, 31.44], [2.65, 14.02, 31.29], [2.35, 4.1, 28.54], [1.73, 6.49, 28.88], [0.17, 0.36, 28.0]], "relaxed_positions_A": [[3.79, 3.78, 6.74], [1.89, 1.88, 7.5], [3.78, 15.15, 8.24], [1.89, 1.9, 10.14], [3.79, 15.16, 10.88], [1.9, 1.9, 11.62], [3.79, 3.79, 13.54], [1.9, 1.9, 14.28], [0.0, 0.0, 15.03], [1.9, 1.9, 16.94], [0.0, 0.0, 17.69], [1.9, 1.9, 18.43], [3.79, 3.79, 20.35], [1.9, 1.9, 21.1], [0.0, -0.0, 21.82], [1.91, 1.91, 23.77], [0.01, 15.14, 24.43], [1.9, 1.87, 25.25], [3.79, 7.57, 6.74], [1.89, 5.67, 7.5], [3.78, 3.78, 8.24], [1.89, 5.69, 10.14], [3.79, 3.78, 10.88], [1.9, 5.69, 11.62], [3.79, 7.58, 13.54], [1.9, 5.69, 14.28], [0.0, 3.79, 15.03], [1.9, 5.69, 16.94], [0.0, 3.79, 17.69], [1.9, 5.69, 18.43], [3.79, 7.58, 20.35], [1.89, 5.68, 21.1], [3.79, 3.79, 21.83], [1.88, 5.65, 23.77], [3.79, 3.78, 24.55], [1.89, 5.69, 25.26], [3.79, 11.36, 6.74], [1.89, 9.46, 7.5], [3.78, 7.57, 8.24], [1.89, 9.48, 10.14], [3.79, 7.57, 10.88], [1.9, 9.48, 11.62], [3.79, 11.37, 13.54], [1.9, 9.48, 14.28], [0.0, 7.58, 15.03], [1.9, 9.48, 16.94], [0.0, 7.58, 17.69], [1.9, 9.48, 18.43], [3.79, 11.37, 20.35], [1.89, 9.48, 21.1], [3.79, 7.58, 21.82], [1.89, 9.49, 23.77], [3.78, 7.56, 24.44], [1.89, 9.45, 25.26], [3.79, 15.15, 6.74], [1.89, 13.25, 7.5], [3.78, 11.36, 8.24], [1.89, 13.27, 10.14], [3.79, 11.36, 10.88], [1.9, 13.27, 11.62], [3.79, 15.16, 13.54], [1.9, 13.27, 14.28], [0.0, 11.37, 15.03], [1.9, 13.27, 16.94], [0.0, 11.37, 17.69], [1.9, 13.27, 18.43], [3.79, 15.16, 20.35], [1.9, 13.26, 21.1], [-0.0, 11.37, 21.83], [1.91, 13.23, 23.77], [0.0, 11.36, 24.55], [1.9, 13.27, 25.25], [2.02, 7.21, 37.94], [0.12, 8.47, 36.84], [3.26, 10.9, 36.97], [0.73, 8.41, 34.38], [2.85, 10.53, 34.25], [0.9, 12.4, 34.0], [2.75, 10.1, 31.55], [0.92, 12.0, 31.28], [1.04, 6.43, 31.25], [1.4, 11.73, 28.52], [2.16, 14.09, 28.76], [3.52, 7.98, 27.98], [0.12, 14.79, 37.94], [2.02, 0.89, 36.84], [1.36, 3.32, 36.97], [2.62, 0.83, 34.38], [0.95, 2.95, 34.25], [2.8, 4.82, 34.0], [0.88, 2.51, 31.55], [2.81, 4.4, 31.27], [2.71, 14.03, 31.23], [2.31, 4.13, 28.52], [1.62, 6.51, 28.78], [0.26, 0.41, 27.95]], "largest_force_eV_per_A": 0.022}, "run_times": ["structure search with the learned potential PET-MAD and D3 (96 atoms): 181 s on 16 vCPUs (AMD EPYC).", "r²SCAN+rVV10 potentials and edges of a bulk crystal in our DFT code (3 atoms): 4 s on 16 vCPUs (Intel Xeon).", "HSE06 band edges of a bulk crystal in our DFT code (3 atoms): 8 s on 16 vCPUs (AMD EPYC).", "r²SCAN+rVV10 relaxation of a slab in our DFT code, 3 runs (24 to 96 atoms): 45 to 274 s each on 16 vCPUs (Intel Xeon).", "r²SCAN+rVV10 single point of a slab in our DFT code, 3 runs (24 to 96 atoms): 26 to 148 s each on 16 vCPUs (Intel Xeon)."]}